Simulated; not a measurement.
{"reaction": "Rh(MeCp)(chd) + HBr → Rh(chd)Br + MeCpH", "what": "Protolysis in the gas: the Br of HBr takes the place of MeCp on Rh, and that leaves with its H.", "abbreviations": {"MeCpH": "1-methylcyclopentadiene, C6H8", "MeCp": "methylcyclopentadienyl, C6H7", "chd": "1,3-cyclohexadiene, C6H8"}, "about": "One reaction of two uncharged molecules in the gas. The first is a precursor for atomic layer or chemical vapour deposition, a fragment of one or the product of its earlier exchanges, and the other a co-reactant, etchant, by-product or radical that it may meet. Such reactions run where doses overlap, and are only analogues of those on a surface. The reaction was listed by rule, so the same pair may react faster in another way, and its molecules may never have been made. Each is taken as a monomer, though some, such as BH3 and many of Al's, dimerise. Formulas show which atoms are joined, and no multiple bonds.", "method": {"program": "PySCF 2.15.1, in Gaussian basis sets with density fitting. Elements beyond Kr have scalar-relativistic core potentials, and lighter ones no relativity.", "search": "The learned potential OrbMol-v2 searched each molecule's shapes, conformers and spins. It sought the path from random guesses with the bonds half made, and by drawing the free molecules together, and followed each saddle down on both sides. Isomers of one complex are taken to interconvert freely.", "structures": "The lowest few forms of each molecule and the lowest path's saddles were relaxed in ωB97X-D3(BJ), in def2-TZVP with def2-SVP on C and H. So were that path's intermediates, and the reactants' complex and the deepest one where the potential binds them by over 34 kJ/mol, in one whole spin. That functional also gave the harmonic vibrations (by finite differences), the dipoles, the Mayer bond orders and the Hirshfeld charges, whose free atoms are spherical, spin-restricted Hartree–Fock ones.", "energies": "Single points on those structures in def2-TZVPD, with no counterpoise correction. ωB97M-V is the main method, and each molecule has the spin that is lowest in it. Open shells are unrestricted, and so is a singlet saddle, pair's complex or molecule with a partly filled d shell, where ωB97X-D3(BJ) finds that lower. Those states were tested for stability only in that functional, from which the others start. The d⁰ molecules of Cr, Ru and Os were tested too, unless a doubt says otherwise, but are taken as open shells only where all four functionals prefer that by 8 kJ/mol or more, since exact exchange favours it. Other singlet molecules are restricted and untested. r²SCAN has no exact exchange, and usually puts barriers too low. Spin–orbit coupling is left out, but for the levels of free O, OH and halogen atoms, which are from separate first-order PBE0 runs in our DFT code.", "thermal_terms": "Ideal gases at 1 bar, of rigid rotors with unscaled harmonic vibrations, each in one conformer. The entropy of modes under about 100 cm⁻¹ is damped by Grimme's formula. All the methods share these terms.", "rates": "Transition-state theory from the free reactants over each saddle, with Eckart's tunnelling. That is in series with their meeting, as hard spheres 5 Å across, and with the products' parting, by detailed balance with such a meeting (or for a single product, with its falling apart at kT/h). They're forward rates, in the limit of high pressure, with any complex in a steady state. An error of 10 kJ/mol changes one eightfold at 300 °C. The shared entropies' error can be tenfold too, and isn't in the spread."}, "known_errors": ["Against measurements on small molecules, ωB97M-V missed three of our five marks. Its reaction enthalpies are off by 7 kJ/mol on average (8%) in 27 cases with no transition metal, which passed, and by 20 (24%) in 14 with one, which missed. Its 16 rates of abstraction are off threefold on average, which passed. Its 12 other rates are off twentyfold, and their changes between like cases by 106%, which missed. The worst are its only two of transition metals: Ti(NMe2)4 with NH3 is ten million times too slow, for no known reason, and Fe(CO)4 with H2, which changes spin, 20,000 times too fast. Its 20 activation energies are off by 7 kJ/mol (42%), which missed. In that order CCSD(T), which lacks that Ti case, is off by 6%, 16%, elevenfold, eightfold and 21%. Four more cases have no calculated rate. Nearly all the rates are of silanes and germanes, and none is of Mo, W, Ru, Rh or Ir, nor of an exchange between centres, a silylation, an addition to an oxo or a transfer of O.", "In 47 random cases with a rate, most of them small, a separate search from other random starts gave one over ten times higher in 1 (2%), by 300,000 times, and over ten times lower in 2.", "DFT refines only the potential's lowest saddle for a stage, unless that fails. "], "molecules": {"Rh(MeCp)(chd)": {"spin": "singlet", "reacting_bonds": ["Rh–C 2.20 Å, order 0.40; summed over that group's 5 donor atoms, 1.85"], "charges_e": ["Rh +0.33"], "dipole_D": 0.48, "symmetry_number": 1}, "HBr": {"spin": "singlet", "reacting_bonds": ["H–Br 1.42 Å, order 0.99"], "dipole_D": 0.95, "symmetry_number": 1}, "Rh(chd)Br": {"spin": "singlet", "reacting_bonds": ["Rh–Br 2.38 Å, order 0.85"], "charges_e": ["Rh +0.29"], "dipole_D": 5.89, "symmetry_number": 1}, "MeCpH": {"spin": "singlet", "reacting_bonds": ["H–C 1.11 Å, order 0.92"], "dipole_D": 0.74, "symmetry_number": 1}}, "reaction_enthalpy_at_298_K_kJ_mol": {"ωB97M-V": 71.8, "PW6B95-D3(BJ)": 67.8, "PBE0-D3(BJ)": 65.7, "r²SCAN-D4": 65.4, "range": "6.4 kJ/mol, 9% of their mean size", "signs": "agree"}, "of_which_zero_point_kJ_mol": 8.8, "reaction_entropy_at_298_K_J_mol_K": 49.6, "ωB97M-V_reaction_free_energy_at_1_bar_kJ_mol": {"100 °C": 53.4, "200 °C": 48.8, "300 °C": 44.5, "400 °C": 40.3}, "paths": [{"whole_spin": "singlet", "tries": 224, "path": "The lowest found. A lower one may exist.", "stages": [{"saddle_between": "the reactants' complex and the products' complex, by descents on the potential, whose saddle is like this one", "imaginary_mode_cm-1": "300i", "enthalpy_over_the_free_reactants_at_298_K_kJ_mol": {"ωB97M-V": 65.3, "PW6B95-D3(BJ)": 57.7, "PBE0-D3(BJ)": 48.5, "r²SCAN-D4": 41.0, "range": "24.3 kJ/mol, 46% of their mean size", "signs": "agree"}, "of_which_zero_point_kJ_mol": 2.0, "entropy_at_298_K_J_mol_K": -153.3, "parting": ["Rh–C 2.22 Å, order 0.39; summed over that group's 5 donor atoms, 1.62", "H–Br 2.00 Å, order 0.36"], "forming": ["Rh–Br 3.70 Å, order 0.07", "H–C 1.27 Å, order 0.55"], "charge_on_the_first_reactants_atoms_e": 0.47, "structure_Å": "Rh 0.00 0.00 0.00; C -1.74 -1.39 2.54; H -1.84 -1.38 3.64; H -2.61 -0.86 2.12; H -1.73 -2.43 2.20; C -0.48 -0.68 2.15; C -0.35 0.80 2.14; H -0.80 1.39 2.95; C 1.03 1.06 1.70; H 1.48 2.05 1.62; C 1.67 -0.16 1.46; H 2.69 -0.29 1.12; C 0.73 -1.24 1.74; H 0.94 -2.30 1.64; C 0.22 0.69 -1.95; H 0.64 1.68 -2.17; C -1.16 0.49 -1.69; H -1.85 1.33 -1.58; C -1.52 -0.82 -1.25; H -2.51 -0.91 -0.79; C -0.94 -2.06 -1.89; H -1.53 -2.32 -2.79; H -1.05 -2.90 -1.19; C 0.54 -1.84 -2.25; H 1.17 -2.63 -1.81; H 0.71 -1.89 -3.34; C 1.02 -0.49 -1.74; H 2.10 -0.35 -1.73; Br -3.11 1.79 0.89; H -1.25 1.21 1.34"}], "lowest_complexes_found": [{"what": "the products' complex", "enthalpy_over_the_free_reactants_at_298_K_kJ_mol": {"ωB97M-V": -33.0, "PW6B95-D3(BJ)": -33.5, "PBE0-D3(BJ)": -39.0, "r²SCAN-D4": -46.6, "range": "13.6 kJ/mol, 36% of their mean size", "signs": "agree"}, "entropy_at_298_K_J_mol_K": -161.4, "parting": ["Rh–C 2.14 Å, order 0.49; summed over that group's 5 donor atoms, 2.02", "H–Br 2.59 Å, order 0.00"], "forming": ["Rh–Br 2.53 Å, order 0.71", "H–C 1.10 Å, order 0.94"], "charge_on_the_first_reactants_atoms_e": 0.3}]}], "rates": {"°C": [100, 200, 300, 400], "log10_rate_constant_cm3_per_molecule_and_s": {"ωB97M-V": [-23.6, -21.6, -20.2, -19.2], "PW6B95-D3(BJ)": [-22.6, -20.7, -19.5, -18.7], "PBE0-D3(BJ)": [-21.3, -19.7, -18.7, -17.9], "r²SCAN-D4": [-20.2, -18.9, -18.0, -17.4], "range": [3.4, 2.7, 2.2, 1.8]}, "ωB97M-V_log10_chance_per_collision": [-14.1, -12.1, -10.8, -9.8], "ωB97M-V_limited_at_300_°C_by": "a saddle", "ωB97M-V_tunnelling_factor_at_the_highest_saddle": [1.0, 1.0, 1.0, 1.0]}, "doubts": ["Some of these results are doubtful; see the notes after them."], "notes_on_the_results": {"doubts": ["DFT didn't confirm the potential's lowest saddle for a stage of the singlet path, so the one given is from its next, which was up to 39 kJ/mol higher."]}, "run_times": ["search over shapes, conformers and spins, with the learned potential OrbMol-v2 (28 atoms): 198 s on 16 vCPUs (AMD EPYC).", "ωB97X-D3(BJ) relaxations and vibrations, and single points in four functionals, in PySCF, 2 runs (16 to 28 atoms): 1,319 to 5,480 s each on 8 vCPUs (AMD EPYC).", "search over shapes, conformers and spins, with the learned potential OrbMol-v2, 3 runs (2 to 16 atoms): 14 to 50 s each on 4 vCPUs (AMD EPYC).", "ωB97X-D3(BJ) relaxations and vibrations, and single points in four functionals, in PySCF, 2 runs (2 to 14 atoms): 10 to 354 s each on 4 vCPUs (AMD EPYC).", "search for a reaction's path, with the learned potential OrbMol-v2, 2 runs (30 atoms): 1,343 to 2,991 s each on 16 vCPUs (AMD EPYC, Intel Xeon).", "ωB97X-D3(BJ) saddle search and vibrations, and single points in four functionals, in PySCF (30 atoms): 10,392 s on 16 vCPUs (AMD EPYC).", "ωB97X-D3(BJ) relaxation of a complex, its vibrations, and single points in four functionals, in PySCF (30 atoms): 5,479 s on 16 vCPUs (Intel Xeon)."]}